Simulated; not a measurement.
{"series": "On fluorides and fluorinated surfaces, a metal atom takes 1 PMe₃", "what_changes": "the surface", "about": "These values are gathered from the members' own records, and the series may have further members that aren't given here. A pair of members is compared in the methods that have both. The methods disagree on it if two put it in opposite orders, each by more than any stated margin, and it's otherwise too close to tell if one is within that margin. Signs are counted likewise. A percentage is null where the mean size is within the margin. Agreement between methods doesn't show that they're right.", "quantities": [{"quantity": "the energy to take up the last ligand, in eV", "methods_and_checks": ["A model of a step in thermal atomic layer etching. Materials and reagents are varied systematically, so this pair needn't be a known or workable etch. Each value is the energy of its equation's right side less the left, so a large positive one is a very unfavourable step. What isn't in square brackets is a gas. Each gas is the one written molecule, though some would condense or form dimers, as those of Al and Ga do strongly. Plane-wave PAW DFT, with no zero-point terms. Learned potentials proposed the structures, r²SCAN+rVV10 converged them, and any other method is a single point on those. RPBE has no dispersion term, so can put a state that dispersion binds, as it does a large adsorbed molecule, far too high. This sort of step hasn't been checked against measurements on surfaces. With two or more ligands on the atom, one search alone can miss a far lower form. "], "members": [{"member": "BaF₂(111)", "note": "[surface] + PMe₃ → [Ba with 1 PMe₃]. PMe₃ is trimethylphosphine.", "r²SCAN+rVV10": -0.58, "HSE06-D3(BJ)": -0.66, "rev-vdW-DF2": -0.46, "RPBE": 0.24, "ωB97M-V": -0.59}, {"member": "CaF₂(111)", "note": "[surface] + PMe₃ → [Ca with 1 PMe₃]. PMe₃ is trimethylphosphine.", "r²SCAN+rVV10": -0.6, "HSE06-D3(BJ)": -0.77, "rev-vdW-DF2": -0.54, "RPBE": -0.07, "ωB97M-V": -0.58}, {"member": "GaF₃(01-12) at its fivefold site", "note": "[surface] + PMe₃ → [Ga with 1 PMe₃]. PMe₃ is trimethylphosphine.", "r²SCAN+rVV10": -2.66, "HSE06-D3(BJ)": -2.53, "rev-vdW-DF2": -2.37, "RPBE": -1.23, "ωB97M-V": -2.53}, {"member": "GaF₃(01-12) with one added GaF₃ unit", "note": "[surface] + PMe₃ → [Ga with 1 PMe₃]. PMe₃ is trimethylphosphine. By a learned potential, the surface with 1 PMe₃ on its Ga atom is metastable by about 1.5 eV.", "r²SCAN+rVV10": -2.07, "HSE06-D3(BJ)": -2.14, "rev-vdW-DF2": -2.08, "RPBE": -1.57, "ωB97M-V": -1.96}, {"member": "HfF₄(100)", "note": "[surface] + PMe₃ → [Hf with 1 PMe₃]. PMe₃ is trimethylphosphine.", "r²SCAN+rVV10": -1.8, "HSE06-D3(BJ)": -1.81, "rev-vdW-DF2": -1.54, "RPBE": -0.67, "ωB97M-V": -1.73}, {"member": "HfF₄(100) with one added HfF₄ unit", "note": "[surface] + PMe₃ → [Hf with 1 PMe₃]. It starts from a rebuilt surface, 0.09 eV below the prepared one in r²SCAN+rVV10, in which the Hf atom has 6 F as neighbours. HSE06-D3(BJ), rev-vdW-DF2 and above all RPBE put the prepared surface below the rebuilt one, which shifts their values wherever only one side is rebuilt. PMe₃ is trimethylphosphine.", "r²SCAN+rVV10": -1.49, "HSE06-D3(BJ)": -1.68, "rev-vdW-DF2": -1.5, "ωB97M-V": -1.38}, {"member": "InF₃(01-12)", "note": "[surface] + PMe₃ → [In with 1 PMe₃]. PMe₃ is trimethylphosphine.", "r²SCAN+rVV10": -1.63, "HSE06-D3(BJ)": -1.67, "rev-vdW-DF2": -1.55, "RPBE": -0.71, "ωB97M-V": -1.52}, {"member": "LaF₃(0001)", "note": "[surface] + PMe₃ → [La with 1 PMe₃]. PMe₃ is trimethylphosphine.", "r²SCAN+rVV10": -0.93, "HSE06-D3(BJ)": -1.06, "rev-vdW-DF2": -0.81, "RPBE": -0.11, "ωB97M-V": -0.92}, {"member": "LiF(100)", "note": "[surface] + PMe₃ → [Li with 1 PMe₃]. PMe₃ is trimethylphosphine.", "r²SCAN+rVV10": -0.43, "HSE06-D3(BJ)": -0.64, "rev-vdW-DF2": -0.34}, {"member": "MgF₂(110)", "note": "[surface] + PMe₃ → [Mg with 1 PMe₃]. PMe₃ is trimethylphosphine.", "r²SCAN+rVV10": -1.42, "HSE06-D3(BJ)": -1.51, "rev-vdW-DF2": -1.24, "RPBE": -0.44}, {"member": "NiF₂(110)", "note": "[surface] + PMe₃ → [Ni with 1 PMe₃]. PMe₃ is trimethylphosphine. Its own record lists a doubt.", "r²SCAN+rVV10": -2.27, "HSE06-D3(BJ)": -2.07, "rev-vdW-DF2": -2.17, "RPBE": -1.09, "ωB97M-V": -2.06}, {"member": "ScF₃(100) at its fivefold site", "note": "[surface] + PMe₃ → [Sc with 1 PMe₃]. PMe₃ is trimethylphosphine. Its own record lists a doubt.", "r²SCAN+rVV10": -1.71, "HSE06-D3(BJ)": -1.78, "rev-vdW-DF2": -1.5, "RPBE": -0.74, "ωB97M-V": -1.67}, {"member": "ScF₃(100) at its sixfold site", "note": "[surface] + PMe₃ → [Sc with 1 PMe₃]. With 1 PMe₃, 1 of the surface's own F has gone to a new site, and that state's energy includes this, on which the methods can differ much. PMe₃ is trimethylphosphine. By a learned potential, the surface with 1 PMe₃ on its Sc atom is metastable by about 0.6 eV. Its own record lists a doubt.", "r²SCAN+rVV10": -1.24, "HSE06-D3(BJ)": -1.32, "rev-vdW-DF2": -1.09, "RPBE": -0.46, "ωB97M-V": -1.19}, {"member": "SnF₄(001)", "note": "[surface] + PMe₃ → [Sn with 1 PMe₃]. PMe₃ is trimethylphosphine. By a learned potential, the surface with 1 PMe₃ on its Sn atom is metastable by about 0.4 eV.", "r²SCAN+rVV10": -2.54, "HSE06-D3(BJ)": -2.4, "rev-vdW-DF2": -2.57, "RPBE": -1.69, "ωB97M-V": -2.42}, {"member": "SrF₂(111)", "note": "[surface] + PMe₃ → [Sr with 1 PMe₃]. PMe₃ is trimethylphosphine.", "r²SCAN+rVV10": -0.54, "HSE06-D3(BJ)": -0.7, "rev-vdW-DF2": -0.48, "RPBE": -0.03, "ωB97M-V": -0.53}, {"member": "YF₃(010)", "note": "[surface] + PMe₃ → [Y with 1 PMe₃]. PMe₃ is trimethylphosphine.", "r²SCAN+rVV10": -1.07, "HSE06-D3(BJ)": -1.15, "rev-vdW-DF2": -0.93, "RPBE": -0.13, "ωB97M-V": -1.04}, {"member": "ZnF₂(110)", "note": "[surface] + PMe₃ → [Zn with 1 PMe₃]. PMe₃ is trimethylphosphine.", "r²SCAN+rVV10": -1.99, "HSE06-D3(BJ)": -1.9, "rev-vdW-DF2": -1.77, "RPBE": -0.79, "ωB97M-V": -1.85}, {"member": "ZnF₂(110) with one added ZnF₂ unit", "note": "[surface] + PMe₃ → [Zn with 1 PMe₃]. PMe₃ is trimethylphosphine. By a learned potential, the surface with 1 PMe₃ on its Zn atom is metastable by about 0.3 eV.", "r²SCAN+rVV10": -2.0, "HSE06-D3(BJ)": -1.98, "rev-vdW-DF2": -1.9, "ωB97M-V": -1.88}, {"member": "amorphous AlF₃", "note": "[surface] + PMe₃ → [Al with 1 PMe₃]. With 1 PMe₃, 1 of the surface's own F has gone to a new site, and that state's energy includes this, on which the methods can differ much. PMe₃ is trimethylphosphine. By a learned potential, the surface with 1 PMe₃ on its Al atom is metastable by about 0.7 eV. Its own record lists a doubt.", "r²SCAN+rVV10": -1.41, "HSE06-D3(BJ)": -1.46, "rev-vdW-DF2": -1.24, "ωB97M-V": -1.3}, {"member": "amorphous AlOF", "note": "[surface] + PMe₃ → [Al with 1 PMe₃]. It starts from a rebuilt surface, 0.21 eV below the prepared one in r²SCAN+rVV10, in which the Al atom has 4 F and 2 O as neighbours. An O and an F have also traded sites about 5 Å from that atom, which gives 0.05 eV of that gain. With 1 PMe₃, 1 of the surface's own O has changed site. That state's energy includes this, on which the methods can differ much. PMe₃ is trimethylphosphine. By a learned potential, the surface with 1 PMe₃ on its Al atom is metastable by about 0.9 eV. Its own record lists a doubt.", "r²SCAN+rVV10": -0.95, "HSE06-D3(BJ)": -1.04, "rev-vdW-DF2": -0.77, "RPBE": 0.05, "ωB97M-V": -0.83}, {"member": "amorphous Al₂O₃ with 7.2 F per nm²", "note": "[surface] + PMe₃ → [Al with 1 PMe₃]. With 1 PMe₃, 1 of the surface's own F has gone to a new site, and that state's energy includes this, on which the methods can differ much. PMe₃ is trimethylphosphine. The whole face can rebuild to a lower form. Its own record lists a doubt.", "r²SCAN+rVV10": -1.67, "HSE06-D3(BJ)": -1.79, "rev-vdW-DF2": -1.51, "RPBE": -0.76, "ωB97M-V": -1.59}, {"member": "amorphous GaF₃", "note": "[surface] + PMe₃ → [Ga with 1 PMe₃]. PMe₃ is trimethylphosphine. Its own record lists a doubt.", "r²SCAN+rVV10": -1.92, "HSE06-D3(BJ)": -1.88, "rev-vdW-DF2": -1.77, "RPBE": -1.05, "ωB97M-V": -1.79}, {"member": "amorphous HfF₄", "note": "[surface] + PMe₃ → [Hf with 1 PMe₃]. PMe₃ is trimethylphosphine. Its own record lists a doubt.", "r²SCAN+rVV10": -1.62, "HSE06-D3(BJ)": -1.64, "RPBE": -0.65, "ωB97M-V": -1.54}, {"member": "amorphous HfOF₂", "note": "[surface] + PMe₃ → [Hf with 1 PMe₃]. It starts from a rebuilt surface, 0.24 eV below the prepared one in r²SCAN+rVV10, in which the Hf atom has moved 2.1 Å and has 6 F and 1 O as neighbours. With 1 PMe₃, 1 of the surface's own F has gone to a new site, and that state's energy includes this, on which the methods can differ much. PMe₃ is trimethylphosphine. Its own record lists a doubt.", "r²SCAN+rVV10": -1.43, "HSE06-D3(BJ)": -1.44, "rev-vdW-DF2": -1.19, "RPBE": -0.39, "ωB97M-V": -1.33}, {"member": "amorphous HfO₂ with 6.7 F per nm²", "note": "[surface] + PMe₃ → [Hf with 1 PMe₃]. It starts from a rebuilt surface, 0.21 eV below the prepared one in r²SCAN+rVV10, in which the Hf atom has 5 F and 1 O as neighbours. An O and an F beside that atom have traded sites. With 1 PMe₃, 1 of the surface's own O has changed site. That state's energy includes this, on which the methods can differ much. PMe₃ is trimethylphosphine. By a learned potential, the surface with 1 PMe₃ on its Hf atom is metastable by about 0.4 eV. The whole face can rebuild to a lower form. Its own record lists a doubt.", "r²SCAN+rVV10": -1.17, "HSE06-D3(BJ)": -1.11, "rev-vdW-DF2": -0.84, "RPBE": 0.41, "ωB97M-V": -1.2}, {"member": "amorphous ZrF₄", "note": "[surface] + PMe₃ → [Zr with 1 PMe₃]. PMe₃ is trimethylphosphine. Its own record lists a doubt.", "r²SCAN+rVV10": -1.5, "HSE06-D3(BJ)": -1.54, "rev-vdW-DF2": -1.28, "RPBE": -0.43, "ωB97M-V": -1.42}, {"member": "fluorinated bixbyite In₂O₃(111), with 3.4 F per nm²", "note": "[surface] + PMe₃ → [In with 1 PMe₃]. PMe₃ is trimethylphosphine. By a learned potential, the surface with 1 PMe₃ on its In atom is metastable by about 0.2 eV.", "r²SCAN+rVV10": -1.35, "HSE06-D3(BJ)": -1.43, "rev-vdW-DF2": -1.18, "RPBE": -0.15, "ωB97M-V": -1.33}, {"member": "fluorinated bixbyite Y₂O₃(111), with 3.1 F per nm²", "note": "[surface] + PMe₃ → [Y with 1 PMe₃]. PMe₃ is trimethylphosphine.", "r²SCAN+rVV10": -0.74, "HSE06-D3(BJ)": -0.91, "RPBE": 0.07, "ωB97M-V": -0.72}, {"member": "fluorinated monoclinic HfO₂(-111), with 18.3 F per nm²", "note": "[surface] + PMe₃ → [Hf with 1 PMe₃]. It starts from a rebuilt surface, 1.19 eV below the prepared one in r²SCAN+rVV10, in which the Hf atom has already come out onto the surface, 6.3 Å from its site, and has 6 F as neighbours. An O and an F have also traded sites 8 Å from that atom, which gives 0.2 eV of that gain. With 1 PMe₃, 1 of the surface's own O has changed site. That state's energy includes this, on which the methods can differ much. With 1 PMe₃, the Hf atom has moved 6.6 Å from its place in the rebuilt surface. PMe₃ is trimethylphosphine. By a learned potential, the surface with 1 PMe₃ on its Hf atom is metastable by about 0.6 eV. The whole face can rebuild to a lower form. Its own record lists a doubt.", "r²SCAN+rVV10": -1.71, "HSE06-D3(BJ)": -1.68, "rev-vdW-DF2": -1.32, "RPBE": 0.08, "ωB97M-V": -1.71}, {"member": "fluorinated monoclinic ZrO₂(-111), with 18.0 F per nm²", "note": "[surface] + PMe₃ → [Zr with 1 PMe₃]. It starts from a rebuilt surface, 0.85 eV below the prepared one in r²SCAN+rVV10, in which the Zr atom has already come out onto the surface, 6.4 Å from its site, and has 6 F as neighbours. An O and an F have also traded sites 8 Å from that atom, which gives 0.2 eV of that gain. With 1 PMe₃, 1 of the surface's own O has changed site. That state's energy includes this, on which the methods can differ much. With 1 PMe₃, the Zr atom has moved 6.7 Å from its place in the rebuilt surface. PMe₃ is trimethylphosphine. By a learned potential, the surface with 1 PMe₃ on its Zr atom is metastable by about 0.2 eV. The whole face can rebuild to a lower form. Its own record lists a doubt.", "r²SCAN+rVV10": -1.61, "HSE06-D3(BJ)": -1.68, "rev-vdW-DF2": -1.3, "RPBE": 0.09, "ωB97M-V": -1.65}, {"member": "fluorinated rutile SnO₂(110), with 9.3 F per nm²", "note": "[surface] + PMe₃ → [Sn with 1 PMe₃]. With 1 PMe₃, 1 of the surface's own F has gone to a new site, and that state's energy includes this, on which the methods can differ much. PMe₃ is trimethylphosphine. By a learned potential, the surface with 1 PMe₃ on its Sn atom is metastable by about 1.7 eV. Its own record lists a doubt.", "r²SCAN+rVV10": -1.33, "HSE06-D3(BJ)": -1.33, "rev-vdW-DF2": -1.12, "RPBE": 0.17, "ωB97M-V": -1.23}, {"member": "fluorinated wurtzite ZnO(10-10), with 11.9 F per nm²", "note": "[surface] + PMe₃ → [Zn with 1 PMe₃]. With 1 PMe₃, 1 of the surface's own O has changed site. That state's energy includes this, on which the methods can differ much. With 1 PMe₃, the Zn atom has moved 4.6 Å from its site, and is already partly removed. PMe₃ is trimethylphosphine. The whole face can rebuild to a lower form.", "r²SCAN+rVV10": -2.14, "HSE06-D3(BJ)": -1.86, "rev-vdW-DF2": -1.69, "RPBE": -0.58, "ωB97M-V": -1.99}, {"member": "fluorinated α-Al₂O₃(0001), with 10.2 F per nm²", "note": "[surface] + PMe₃ → [Al with 1 PMe₃]. It starts from a rebuilt surface, 0.97 eV below the prepared one in r²SCAN+rVV10, in which the Al atom has moved 5.5 Å and has 3 F and 3 O as neighbours. With 1 PMe₃, 1 of the surface's own F has gone to a new site, and that state's energy includes this, on which the methods can differ much. PMe₃ is trimethylphosphine. By a learned potential, the surface with 1 PMe₃ on its Al atom is metastable by about 0.3 eV. Its own record lists a doubt.", "r²SCAN+rVV10": -1.93, "HSE06-D3(BJ)": -2.04, "rev-vdW-DF2": -1.74, "RPBE": -0.97, "ωB97M-V": -1.83}, {"member": "fluorinated α-Al₂O₃(0001), with 15.3 F per nm²", "note": "One of its states wasn't found as a sound minimum, though it may have one."}, {"member": "fluorinated β-Ga₂O₃(010), with 11.6 F per nm²", "note": "[surface] + PMe₃ → [Ga with 1 PMe₃]. PMe₃ is trimethylphosphine. The whole face can rebuild to a lower form.", "r²SCAN+rVV10": -2.51, "HSE06-D3(BJ)": -2.54, "rev-vdW-DF2": -2.26, "RPBE": -1.35, "ωB97M-V": -2.39}, {"member": "α-AlF₃(01-12) at its fivefold site", "note": "[surface] + PMe₃ → [Al with 1 PMe₃]. PMe₃ is trimethylphosphine.", "r²SCAN+rVV10": -2.17, "HSE06-D3(BJ)": -2.12, "rev-vdW-DF2": -1.91, "RPBE": -0.87, "ωB97M-V": -2.06}, {"member": "α-AlF₃(01-12) at its sixfold site", "note": "[surface] + PMe₃ → [Al with 1 PMe₃]. With 1 PMe₃, 1 of the surface's own F has gone to a new site, and that state's energy includes this, on which the methods can differ much. PMe₃ is trimethylphosphine. By a learned potential, the surface with 1 PMe₃ on its Al atom is metastable by about 0.5 eV.", "r²SCAN+rVV10": -1.83, "HSE06-D3(BJ)": -1.81, "rev-vdW-DF2": -1.62, "RPBE": -0.69, "ωB97M-V": -1.73}, {"member": "α-AlF₃(01-12) with one added AlF₃ unit", "note": "[surface] + PMe₃ → [Al with 1 PMe₃]. PMe₃ is trimethylphosphine. By a learned potential, the surface with 1 PMe₃ on its Al atom is metastable by about 1.0 eV.", "r²SCAN+rVV10": -1.11, "HSE06-D3(BJ)": -1.17, "rev-vdW-DF2": -1.1, "RPBE": -0.68, "ωB97M-V": -1.02}, {"member": "α-AlF₃(11-20)", "note": "[surface] + PMe₃ → [Al with 1 PMe₃]. PMe₃ is trimethylphosphine.", "r²SCAN+rVV10": -1.8, "HSE06-D3(BJ)": -1.79, "rev-vdW-DF2": -1.57, "RPBE": -0.74, "ωB97M-V": -1.7}, {"member": "β-PbF₂(111)", "note": "[surface] + PMe₃ → [Pb with 1 PMe₃]. PMe₃ is trimethylphosphine. The whole face can rebuild to a lower form. Its own record lists a doubt.", "r²SCAN+rVV10": -0.69, "HSE06-D3(BJ)": -0.84, "rev-vdW-DF2": -0.64, "RPBE": -0.16, "ωB97M-V": -0.62}, {"member": "β-ZrF₄(-111)", "note": "[surface] + PMe₃ → [Zr with 1 PMe₃]. PMe₃ is trimethylphosphine.", "HSE06-D3(BJ)": -1.26, "rev-vdW-DF2": -1.03, "RPBE": -0.23, "ωB97M-V": -1.15}, {"member": "β-ZrF₄(100)", "note": "[surface] + PMe₃ → [Zr with 1 PMe₃]. PMe₃ is trimethylphosphine.", "r²SCAN+rVV10": -1.68, "HSE06-D3(BJ)": -1.72, "rev-vdW-DF2": -1.44, "RPBE": -0.58, "ωB97M-V": -1.6}, {"member": "β-ZrF₄(100) with one added ZrF₄ unit", "note": "[surface] + PMe₃ → [Zr with 1 PMe₃]. It starts from a rebuilt surface, 0.06 eV below the prepared one in r²SCAN+rVV10, in which the Zr atom has 6 F as neighbours. HSE06-D3(BJ), rev-vdW-DF2 and above all RPBE put the prepared surface below the rebuilt one, which shifts their values wherever only one side is rebuilt. PMe₃ is trimethylphosphine. By a learned potential, the surface with 1 PMe₃ on its Zr atom is metastable by about 1.6 eV.", "r²SCAN+rVV10": -1.43, "HSE06-D3(BJ)": -1.62, "rev-vdW-DF2": -1.42, "ωB97M-V": -1.32}]}, {"quantity": "the energy for the atom to leave with its ligands, in eV", "methods_and_checks": ["A model of a step in thermal atomic layer etching. Materials and reagents are varied systematically, so this pair needn't be a known or workable etch. Each value is the energy of its equation's right side less the left, so a large positive one is a very unfavourable step. What isn't in square brackets is a gas. Each gas is the one written molecule, though some would condense or form dimers, as those of Al and Ga do strongly. Plane-wave PAW DFT, with no zero-point terms. Learned potentials proposed the structures, r²SCAN+rVV10 converged them, and any other method is a single point on those. RPBE has no dispersion term, so can put a state that dispersion binds, as it does a large adsorbed molecule, far too high. This sort of step hasn't been checked against measurements on surfaces. With two or more ligands on the atom, one search alone can miss a far lower form. "], "members": [{"member": "BaF₂(111)", "note": "[Ba with 1 PMe₃] → [vacancy] + BaF₂(PMe₃).", "r²SCAN+rVV10": 5.92, "HSE06-D3(BJ)": 5.89, "rev-vdW-DF2": 5.38, "RPBE": 3.71, "ωB97M-V": 6.17}, {"member": "CaF₂(111)", "note": "[Ca with 1 PMe₃] → [vacancy] + CaF₂(PMe₃).", "r²SCAN+rVV10": 6.27, "HSE06-D3(BJ)": 6.33, "rev-vdW-DF2": 5.67, "RPBE": 4.19, "ωB97M-V": 6.4}, {"member": "GaF₃(01-12) at its fivefold site", "note": "[Ga with 1 PMe₃] → [vacancy] + GaF₃(PMe₃). In r²SCAN+rVV10 the vacancy can heal by 1.1 eV.", "r²SCAN+rVV10": 5.57, "HSE06-D3(BJ)": 4.98, "rev-vdW-DF2": 4.46, "RPBE": 2.13, "ωB97M-V": 5.38}, {"member": "GaF₃(01-12) with one added GaF₃ unit", "note": "[Ga with 1 PMe₃] → [vacancy] + GaF₃(PMe₃). By a learned potential, the surface with 1 PMe₃ on its Ga atom is metastable by about 1.5 eV.", "r²SCAN+rVV10": 3.22, "HSE06-D3(BJ)": 2.84, "rev-vdW-DF2": 2.59, "RPBE": 1.13, "ωB97M-V": 3.07}, {"member": "HfF₄(100)", "note": "[Hf with 1 PMe₃] → [vacancy] + HfF₄(PMe₃).", "r²SCAN+rVV10": 4.45, "HSE06-D3(BJ)": 4.07, "rev-vdW-DF2": 3.38, "RPBE": 0.9, "ωB97M-V": 4.49}, {"member": "HfF₄(100) with one added HfF₄ unit", "note": "[Hf with 1 PMe₃] → [vacancy] + HfF₄(PMe₃). It starts from a rebuilt surface, 0.09 eV below the prepared one in r²SCAN+rVV10, in which the Hf atom has 6 F as neighbours. HSE06-D3(BJ), rev-vdW-DF2 and above all RPBE put the prepared surface below the rebuilt one, which shifts their values wherever only one side is rebuilt.", "r²SCAN+rVV10": 2.71, "HSE06-D3(BJ)": 2.32, "rev-vdW-DF2": 1.91, "RPBE": -0.02, "ωB97M-V": 2.72}, {"member": "InF₃(01-12)", "note": "[In with 1 PMe₃] → [vacancy] + InF₃(PMe₃).", "r²SCAN+rVV10": 4.74, "HSE06-D3(BJ)": 4.35, "rev-vdW-DF2": 3.83, "RPBE": 1.89, "ωB97M-V": 4.56}, {"member": "LaF₃(0001)", "note": "[La with 1 PMe₃] → [vacancy] + LaF₃(PMe₃).", "r²SCAN+rVV10": 6.35, "HSE06-D3(BJ)": 5.99, "rev-vdW-DF2": 5.31, "RPBE": 2.53, "ωB97M-V": 6.55}, {"member": "LiF(100)", "note": "[Li with 1 PMe₃] → [vacancy] + LiF(PMe₃).", "r²SCAN+rVV10": 3.93, "HSE06-D3(BJ)": 4.09, "rev-vdW-DF2": 3.47, "RPBE": 2.43, "ωB97M-V": 3.82}, {"member": "MgF₂(110)", "note": "[Mg with 1 PMe₃] → [vacancy] + MgF₂(PMe₃). In r²SCAN+rVV10 the vacancy can heal by 1.0 eV.", "r²SCAN+rVV10": 6.5, "HSE06-D3(BJ)": 6.34, "rev-vdW-DF2": 5.67, "RPBE": 3.97, "ωB97M-V": 6.3}, {"member": "NiF₂(110)", "note": "[Ni with 1 PMe₃] → [vacancy] + NiF₂(PMe₃). In r²SCAN+rVV10 another spin of NiF₂(PMe₃) lies within 0.3 eV, which the other methods didn't calculate and may prefer. The Ni ion's spin changes, on which methods differ much. In r²SCAN+rVV10 the vacancy can heal by 0.9 eV. HSE06-D3(BJ) is less sure here. Its own record lists a doubt.", "r²SCAN+rVV10": 6.15, "HSE06-D3(BJ)": 5.87, "rev-vdW-DF2": 4.33, "RPBE": 2.41, "ωB97M-V": 6.31}, {"member": "ScF₃(100) at its fivefold site", "note": "[Sc with 1 PMe₃] → [vacancy] + ScF₃(PMe₃). In r²SCAN+rVV10 the vacancy can heal by 0.5 eV. Its own record lists a doubt.", "r²SCAN+rVV10": 5.37, "HSE06-D3(BJ)": 5.92, "rev-vdW-DF2": 5.0, "RPBE": 4.24, "ωB97M-V": 5.46}, {"member": "ScF₃(100) at its sixfold site", "note": "[Sc with 1 PMe₃] → [vacancy] + ScF₃(PMe₃). With 1 PMe₃, 1 of the surface's own F has gone to a new site, and that state's energy includes this, on which the methods can differ much. By a learned potential, the surface with 1 PMe₃ on its Sc atom is metastable by about 0.6 eV. Its own record lists a doubt.", "r²SCAN+rVV10": 4.44, "HSE06-D3(BJ)": 5.0, "rev-vdW-DF2": 4.15, "RPBE": 3.59, "ωB97M-V": 4.49}, {"member": "SnF₄(001)", "note": "[Sn with 1 PMe₃] → [vacancy] + SnF₄(PMe₃). By a learned potential, the surface with 1 PMe₃ on its Sn atom is metastable by about 0.4 eV.", "r²SCAN+rVV10": 5.51, "HSE06-D3(BJ)": 4.93, "rev-vdW-DF2": 4.43, "RPBE": 2.08, "ωB97M-V": 5.31}, {"member": "SrF₂(111)", "note": "[Sr with 1 PMe₃] → [vacancy] + SrF₂(PMe₃).", "r²SCAN+rVV10": 6.55, "HSE06-D3(BJ)": 6.56, "rev-vdW-DF2": 5.99, "RPBE": 4.56, "ωB97M-V": 6.66}, {"member": "YF₃(010)", "note": "[Y with 1 PMe₃] → [vacancy] + YF₃(PMe₃).", "r²SCAN+rVV10": 6.39, "HSE06-D3(BJ)": 5.85, "rev-vdW-DF2": 5.35, "RPBE": 2.68, "ωB97M-V": 6.52}, {"member": "ZnF₂(110)", "note": "[Zn with 1 PMe₃] → [vacancy] + ZnF₂(PMe₃). In r²SCAN+rVV10 the vacancy can heal by 0.7 eV.", "r²SCAN+rVV10": 4.89, "HSE06-D3(BJ)": 4.42, "rev-vdW-DF2": 3.93, "RPBE": 1.9, "ωB97M-V": 4.71}, {"member": "ZnF₂(110) with one added ZnF₂ unit", "note": "[Zn with 1 PMe₃] → [vacancy] + ZnF₂(PMe₃). By a learned potential, the surface with 1 PMe₃ on its Zn atom is metastable by about 0.3 eV.", "r²SCAN+rVV10": 3.43, "HSE06-D3(BJ)": 3.07, "rev-vdW-DF2": 2.75, "RPBE": 1.4, "ωB97M-V": 3.29}, {"member": "amorphous AlF₃", "note": "[Al with 1 PMe₃] → [vacancy] + AlF₃(PMe₃). With 1 PMe₃, 1 of the surface's own F has gone to a new site, and that state's energy includes this, on which the methods can differ much. By a learned potential, the surface with 1 PMe₃ on its Al atom is metastable by about 0.7 eV. Its own record lists a doubt.", "r²SCAN+rVV10": 4.13, "HSE06-D3(BJ)": 3.72, "rev-vdW-DF2": 3.42, "RPBE": 1.75, "ωB97M-V": 3.97}, {"member": "amorphous AlOF", "note": "[Al with 1 PMe₃] → [vacancy] + AlF₃(PMe₃). It starts from a rebuilt surface, 0.21 eV below the prepared one in r²SCAN+rVV10, in which the Al atom has 4 F and 2 O as neighbours. An O and an F have also traded sites about 5 Å from that atom, which gives 0.05 eV of that gain. With 1 PMe₃, 1 of the surface's own O has changed site. That state's energy includes this, on which the methods can differ much. Around the vacancy, 1 of the surface's own O has changed site. That state's energy includes this, on which the methods can differ much. By a learned potential, the surface with 1 PMe₃ on its Al atom is metastable by about 0.9 eV. In r²SCAN+rVV10 the vacancy can heal by 0.8 eV. Its own record lists a doubt.", "r²SCAN+rVV10": 4.84, "HSE06-D3(BJ)": 4.61, "rev-vdW-DF2": 3.85, "RPBE": 1.43, "ωB97M-V": 4.71}, {"member": "amorphous Al₂O₃ with 7.2 F per nm²", "note": "[Al with 1 PMe₃] → [vacancy] + AlF₃(PMe₃). With 1 PMe₃, 1 of the surface's own F has gone to a new site, and that state's energy includes this, on which the methods can differ much. The whole face can rebuild to a lower form. Its own record lists a doubt.", "r²SCAN+rVV10": 3.31, "HSE06-D3(BJ)": 3.34, "rev-vdW-DF2": 2.76, "RPBE": 1.2, "ωB97M-V": 3.22}, {"member": "amorphous GaF₃", "note": "[Ga with 1 PMe₃] → [vacancy] + GaF₃(PMe₃). In r²SCAN+rVV10 the vacancy can heal by 0.1 eV. Its own record lists a doubt.", "r²SCAN+rVV10": 3.18, "HSE06-D3(BJ)": 2.87, "rev-vdW-DF2": 2.58, "RPBE": 1.35, "ωB97M-V": 3.08}, {"member": "amorphous HfF₄", "note": "[Hf with 1 PMe₃] → [vacancy] + HfF₄(PMe₃). Its own record lists a doubt.", "r²SCAN+rVV10": 3.63, "HSE06-D3(BJ)": 3.39, "rev-vdW-DF2": 2.77, "ωB97M-V": 3.66}, {"member": "amorphous HfOF₂", "note": "[Hf with 1 PMe₃] → [vacancy] + HfF₄(PMe₃). It starts from a rebuilt surface, 0.24 eV below the prepared one in r²SCAN+rVV10, in which the Hf atom has moved 2.1 Å and has 6 F and 1 O as neighbours. With 1 PMe₃, 1 of the surface's own F has gone to a new site, and that state's energy includes this, on which the methods can differ much. Its own record lists a doubt.", "r²SCAN+rVV10": 3.63, "HSE06-D3(BJ)": 3.11, "rev-vdW-DF2": 2.59, "RPBE": 0.04, "ωB97M-V": 3.68}, {"member": "amorphous HfO₂ with 6.7 F per nm²", "note": "[Hf with 1 PMe₃] → [vacancy] + HfF₄(PMe₃). It starts from a rebuilt surface, 0.21 eV below the prepared one in r²SCAN+rVV10, in which the Hf atom has 5 F and 1 O as neighbours. An O and an F beside that atom have traded sites. With 1 PMe₃, 1 of the surface's own O has changed site. That state's energy includes this, on which the methods can differ much. Around the vacancy, 1 of the surface's own O has changed site. That state's energy includes this, on which the methods can differ much. By a learned potential, the surface with 1 PMe₃ on its Hf atom is metastable by about 0.4 eV. The whole face can rebuild to a lower form. Its own record lists a doubt.", "r²SCAN+rVV10": 4.7, "HSE06-D3(BJ)": 4.41, "rev-vdW-DF2": 3.63, "RPBE": 0.98, "ωB97M-V": 4.93}, {"member": "amorphous ZrF₄", "note": "[Zr with 1 PMe₃] → [vacancy] + ZrF₄(PMe₃). Its own record lists a doubt.", "r²SCAN+rVV10": 3.56, "HSE06-D3(BJ)": 3.36, "rev-vdW-DF2": 2.89, "ωB97M-V": 3.53}, {"member": "fluorinated bixbyite In₂O₃(111), with 3.4 F per nm²", "note": "[In with 1 PMe₃] → [vacancy] + InF₃(PMe₃). By a learned potential, the surface with 1 PMe₃ on its In atom is metastable by about 0.2 eV.", "r²SCAN+rVV10": 6.25, "HSE06-D3(BJ)": 5.87, "rev-vdW-DF2": 5.15, "RPBE": 2.72, "ωB97M-V": 6.37}, {"member": "fluorinated bixbyite Y₂O₃(111), with 3.1 F per nm²", "note": "[Y with 1 PMe₃] → [vacancy] + YF₃(PMe₃).", "r²SCAN+rVV10": 8.05, "HSE06-D3(BJ)": 7.96, "rev-vdW-DF2": 7.12, "RPBE": 4.81, "ωB97M-V": 8.39}, {"member": "fluorinated monoclinic HfO₂(-111), with 18.3 F per nm²", "note": "[Hf with 1 PMe₃] → [vacancy] + HfF₄(PMe₃). It starts from a rebuilt surface, 1.19 eV below the prepared one in r²SCAN+rVV10, in which the Hf atom has already come out onto the surface, 6.3 Å from its site, and has 6 F as neighbours. An O and an F have also traded sites 8 Å from that atom, which gives 0.2 eV of that gain. With 1 PMe₃, 1 of the surface's own O has changed site. That state's energy includes this, on which the methods can differ much. With 1 PMe₃, the Hf atom has moved 6.6 Å from its place in the rebuilt surface. By a learned potential, the surface with 1 PMe₃ on its Hf atom is metastable by about 0.6 eV. The whole face can rebuild to a lower form. Its own record lists a doubt.", "r²SCAN+rVV10": 3.5, "HSE06-D3(BJ)": 3.3, "rev-vdW-DF2": 2.66, "RPBE": 0.38, "ωB97M-V": 3.64}, {"member": "fluorinated monoclinic ZrO₂(-111), with 18.0 F per nm²", "note": "[Zr with 1 PMe₃] → [vacancy] + ZrF₄(PMe₃). It starts from a rebuilt surface, 0.85 eV below the prepared one in r²SCAN+rVV10, in which the Zr atom has already come out onto the surface, 6.4 Å from its site, and has 6 F as neighbours. An O and an F have also traded sites 8 Å from that atom, which gives 0.2 eV of that gain. With 1 PMe₃, 1 of the surface's own O has changed site. That state's energy includes this, on which the methods can differ much. With 1 PMe₃, the Zr atom has moved 6.7 Å from its place in the rebuilt surface. By a learned potential, the surface with 1 PMe₃ on its Zr atom is metastable by about 0.2 eV. The whole face can rebuild to a lower form. Its own record lists a doubt.", "r²SCAN+rVV10": 3.35, "HSE06-D3(BJ)": 3.23, "rev-vdW-DF2": 2.61, "ωB97M-V": 3.49}, {"member": "fluorinated rutile SnO₂(110), with 9.3 F per nm²", "note": "[Sn with 1 PMe₃] → [vacancy] + SnF₄(PMe₃). With 1 PMe₃, 1 of the surface's own F has gone to a new site, and that state's energy includes this, on which the methods can differ much. By a learned potential, the surface with 1 PMe₃ on its Sn atom is metastable by about 1.7 eV. Its own record lists a doubt.", "r²SCAN+rVV10": 5.69, "HSE06-D3(BJ)": 5.56, "rev-vdW-DF2": 4.38, "RPBE": 1.42, "ωB97M-V": 5.8}, {"member": "fluorinated wurtzite ZnO(10-10), with 11.9 F per nm²", "note": "[Zn with 1 PMe₃] → [vacancy] + ZnF₂(PMe₃). With 1 PMe₃, 1 of the surface's own O has changed site. That state's energy includes this, on which the methods can differ much. With 1 PMe₃, the Zn atom has moved 4.6 Å from its site, and is already partly removed. Around the vacancy, 1 of the surface's own O has changed site. That state's energy includes this, on which the methods can differ much. The whole face can rebuild to a lower form.", "r²SCAN+rVV10": 3.77, "HSE06-D3(BJ)": 3.39, "rev-vdW-DF2": 2.97, "ωB97M-V": 3.68}, {"member": "fluorinated α-Al₂O₃(0001), with 10.2 F per nm²", "note": "[Al with 1 PMe₃] → [vacancy] + AlF₃(PMe₃). It starts from a rebuilt surface, 0.97 eV below the prepared one in r²SCAN+rVV10, in which the Al atom has moved 5.5 Å and has 3 F and 3 O as neighbours. With 1 PMe₃, 1 of the surface's own F has gone to a new site, and that state's energy includes this, on which the methods can differ much. By a learned potential, the surface with 1 PMe₃ on its Al atom is metastable by about 0.3 eV. Its own record lists a doubt.", "r²SCAN+rVV10": 4.7, "HSE06-D3(BJ)": 4.66, "rev-vdW-DF2": 4.13, "RPBE": 2.52, "ωB97M-V": 4.6}, {"member": "fluorinated α-Al₂O₃(0001), with 15.3 F per nm²", "note": "One of its states wasn't found as a sound minimum, though it may have one."}, {"member": "fluorinated β-Ga₂O₃(010), with 11.6 F per nm²", "note": "[Ga with 1 PMe₃] → [vacancy] + GaF₃(PMe₃). In r²SCAN+rVV10 the vacancy can heal by 1.2 eV. The whole face can rebuild to a lower form.", "r²SCAN+rVV10": 5.64, "HSE06-D3(BJ)": 5.1, "rev-vdW-DF2": 4.6, "RPBE": 2.17, "ωB97M-V": 5.6}, {"member": "α-AlF₃(01-12) at its fivefold site", "note": "[Al with 1 PMe₃] → [vacancy] + AlF₃(PMe₃). In r²SCAN+rVV10 the vacancy can heal by 0.7 eV.", "r²SCAN+rVV10": 6.18, "HSE06-D3(BJ)": 5.69, "rev-vdW-DF2": 5.16, "RPBE": 2.79, "ωB97M-V": 6.0}, {"member": "α-AlF₃(01-12) at its sixfold site", "note": "[Al with 1 PMe₃] → [vacancy] + AlF₃(PMe₃). With 1 PMe₃, 1 of the surface's own F has gone to a new site, and that state's energy includes this, on which the methods can differ much. By a learned potential, the surface with 1 PMe₃ on its Al atom is metastable by about 0.5 eV. In r²SCAN+rVV10 the vacancy can heal by 0.8 eV.", "r²SCAN+rVV10": 5.91, "HSE06-D3(BJ)": 5.44, "rev-vdW-DF2": 4.93, "RPBE": 2.7, "ωB97M-V": 5.72}, {"member": "α-AlF₃(01-12) with one added AlF₃ unit", "note": "[Al with 1 PMe₃] → [vacancy] + AlF₃(PMe₃). By a learned potential, the surface with 1 PMe₃ on its Al atom is metastable by about 1.0 eV.", "r²SCAN+rVV10": 2.94, "HSE06-D3(BJ)": 2.7, "rev-vdW-DF2": 2.45, "RPBE": 1.19, "ωB97M-V": 2.81}, {"member": "α-AlF₃(11-20)", "note": "[Al with 1 PMe₃] → [vacancy] + AlF₃(PMe₃). In r²SCAN+rVV10 the vacancy can heal by 0.9 eV.", "r²SCAN+rVV10": 4.4, "HSE06-D3(BJ)": 4.03, "rev-vdW-DF2": 3.58, "RPBE": 1.67, "ωB97M-V": 4.22}, {"member": "β-PbF₂(111)", "note": "[Pb with 1 PMe₃] → [vacancy] + PbF₂(PMe₃). The whole face can rebuild to a lower form. Its own record lists a doubt.", "r²SCAN+rVV10": 2.48, "HSE06-D3(BJ)": 3.04, "rev-vdW-DF2": 3.06, "RPBE": 2.51, "ωB97M-V": 2.6}, {"member": "β-ZrF₄(-111)", "note": "[Zr with 1 PMe₃] → [vacancy] + ZrF₄(PMe₃).", "r²SCAN+rVV10": 3.08, "HSE06-D3(BJ)": 2.76, "rev-vdW-DF2": 2.27, "RPBE": 0.24, "ωB97M-V": 3.03}, {"member": "β-ZrF₄(100)", "note": "[Zr with 1 PMe₃] → [vacancy] + ZrF₄(PMe₃).", "r²SCAN+rVV10": 4.21, "HSE06-D3(BJ)": 3.9, "rev-vdW-DF2": 3.22, "RPBE": 0.72, "ωB97M-V": 4.23}, {"member": "β-ZrF₄(100) with one added ZrF₄ unit", "note": "[Zr with 1 PMe₃] → [vacancy] + ZrF₄(PMe₃). It starts from a rebuilt surface, 0.06 eV below the prepared one in r²SCAN+rVV10, in which the Zr atom has 6 F as neighbours. HSE06-D3(BJ), rev-vdW-DF2 and above all RPBE put the prepared surface below the rebuilt one, which shifts their values wherever only one side is rebuilt. By a learned potential, the surface with 1 PMe₃ on its Zr atom is metastable by about 1.6 eV.", "r²SCAN+rVV10": 2.62, "HSE06-D3(BJ)": 2.25, "rev-vdW-DF2": 1.85, "RPBE": -0.12, "ωB97M-V": 2.58}]}, {"quantity": "the energy of the whole removal from this site, in eV", "methods_and_checks": ["A model of a step in thermal atomic layer etching. Materials and reagents are varied systematically, so this pair needn't be a known or workable etch. Each value is the energy of its equation's right side less the left, so a large positive one is a very unfavourable step. What isn't in square brackets is a gas. Each gas is the one written molecule, though some would condense or form dimers, as those of Al and Ga do strongly. Plane-wave PAW DFT, with no zero-point terms. Learned potentials proposed the structures, r²SCAN+rVV10 converged them, and any other method is a single point on those. RPBE has no dispersion term, so can put a state that dispersion binds, as it does a large adsorbed molecule, far too high. This sort of step hasn't been checked against measurements on surfaces. With two or more ligands on the atom, one search alone can miss a far lower form. "], "members": [{"member": "BaF₂(111)", "note": "[surface] + PMe₃ → [vacancy] + BaF₂(PMe₃).", "r²SCAN+rVV10": 5.34, "HSE06-D3(BJ)": 5.24, "rev-vdW-DF2": 4.92, "RPBE": 3.96, "ωB97M-V": 5.58}, {"member": "CaF₂(111)", "note": "[surface] + PMe₃ → [vacancy] + CaF₂(PMe₃).", "r²SCAN+rVV10": 5.67, "HSE06-D3(BJ)": 5.56, "rev-vdW-DF2": 5.13, "RPBE": 4.12, "ωB97M-V": 5.81}, {"member": "GaF₃(01-12) at its fivefold site", "note": "[surface] + PMe₃ → [vacancy] + GaF₃(PMe₃). In r²SCAN+rVV10 the vacancy can heal by 1.1 eV.", "r²SCAN+rVV10": 2.91, "HSE06-D3(BJ)": 2.44, "rev-vdW-DF2": 2.09, "RPBE": 0.9, "ωB97M-V": 2.85}, {"member": "GaF₃(01-12) with one added GaF₃ unit", "note": "[surface] + PMe₃ → [vacancy] + GaF₃(PMe₃).", "r²SCAN+rVV10": 1.15, "HSE06-D3(BJ)": 0.7, "rev-vdW-DF2": 0.51, "RPBE": -0.44, "ωB97M-V": 1.11}, {"member": "HfF₄(100)", "note": "[surface] + PMe₃ → [vacancy] + HfF₄(PMe₃).", "r²SCAN+rVV10": 2.65, "HSE06-D3(BJ)": 2.25, "rev-vdW-DF2": 1.84, "RPBE": 0.23, "ωB97M-V": 2.75}, {"member": "HfF₄(100) with one added HfF₄ unit", "note": "[surface] + PMe₃ → [vacancy] + HfF₄(PMe₃). It starts from a rebuilt surface, 0.09 eV below the prepared one in r²SCAN+rVV10, in which the Hf atom has 6 F as neighbours. HSE06-D3(BJ), rev-vdW-DF2 and above all RPBE put the prepared surface below the rebuilt one, which shifts their values wherever only one side is rebuilt.", "r²SCAN+rVV10": 1.22}, {"member": "InF₃(01-12)", "note": "[surface] + PMe₃ → [vacancy] + InF₃(PMe₃).", "r²SCAN+rVV10": 3.11, "HSE06-D3(BJ)": 2.69, "rev-vdW-DF2": 2.28, "RPBE": 1.18, "ωB97M-V": 3.04}, {"member": "LaF₃(0001)", "note": "[surface] + PMe₃ → [vacancy] + LaF₃(PMe₃).", "r²SCAN+rVV10": 5.42, "HSE06-D3(BJ)": 4.94, "rev-vdW-DF2": 4.5, "RPBE": 2.42, "ωB97M-V": 5.63}, {"member": "LiF(100)", "note": "[surface] + PMe₃ → [vacancy] + LiF(PMe₃).", "r²SCAN+rVV10": 3.5, "HSE06-D3(BJ)": 3.46, "rev-vdW-DF2": 3.12, "RPBE": 2.57, "ωB97M-V": 3.4}, {"member": "MgF₂(110)", "note": "[surface] + PMe₃ → [vacancy] + MgF₂(PMe₃). In r²SCAN+rVV10 the vacancy can heal by 1.0 eV.", "r²SCAN+rVV10": 5.09, "HSE06-D3(BJ)": 4.83, "rev-vdW-DF2": 4.44, "RPBE": 3.53, "ωB97M-V": 4.94}, {"member": "NiF₂(110)", "note": "[surface] + PMe₃ → [vacancy] + NiF₂(PMe₃). In r²SCAN+rVV10 another spin of NiF₂(PMe₃) lies within 0.3 eV, which the other methods didn't calculate and may prefer. The Ni ion's spin changes, on which methods differ much. In r²SCAN+rVV10 the vacancy can heal by 0.9 eV. HSE06-D3(BJ) is less sure here. Its own record lists a doubt.", "r²SCAN+rVV10": 3.88, "HSE06-D3(BJ)": 3.79, "rev-vdW-DF2": 2.16, "RPBE": 1.32, "ωB97M-V": 4.25}, {"member": "ScF₃(100) at its fivefold site", "note": "[surface] + PMe₃ → [vacancy] + ScF₃(PMe₃). In r²SCAN+rVV10 the vacancy can heal by 0.5 eV. Its own record lists a doubt.", "r²SCAN+rVV10": 3.66, "HSE06-D3(BJ)": 4.14, "rev-vdW-DF2": 3.5, "RPBE": 3.5, "ωB97M-V": 3.79}, {"member": "ScF₃(100) at its sixfold site", "note": "[surface] + PMe₃ → [vacancy] + ScF₃(PMe₃). Its own record lists a doubt.", "r²SCAN+rVV10": 3.2, "HSE06-D3(BJ)": 3.68, "rev-vdW-DF2": 3.06, "RPBE": 3.13, "ωB97M-V": 3.3}, {"member": "SnF₄(001)", "note": "[surface] + PMe₃ → [vacancy] + SnF₄(PMe₃).", "r²SCAN+rVV10": 2.97, "HSE06-D3(BJ)": 2.53, "rev-vdW-DF2": 1.86, "RPBE": 0.39, "ωB97M-V": 2.88}, {"member": "SrF₂(111)", "note": "[surface] + PMe₃ → [vacancy] + SrF₂(PMe₃).", "r²SCAN+rVV10": 6.01, "HSE06-D3(BJ)": 5.86, "rev-vdW-DF2": 5.51, "RPBE": 4.53, "ωB97M-V": 6.13}, {"member": "YF₃(010)", "note": "[surface] + PMe₃ → [vacancy] + YF₃(PMe₃).", "r²SCAN+rVV10": 5.31, "HSE06-D3(BJ)": 4.7, "rev-vdW-DF2": 4.43, "RPBE": 2.55, "ωB97M-V": 5.48}, {"member": "ZnF₂(110)", "note": "[surface] + PMe₃ → [vacancy] + ZnF₂(PMe₃). In r²SCAN+rVV10 the vacancy can heal by 0.7 eV.", "r²SCAN+rVV10": 2.9, "HSE06-D3(BJ)": 2.52, "rev-vdW-DF2": 2.16, "RPBE": 1.11, "ωB97M-V": 2.86}, {"member": "ZnF₂(110) with one added ZnF₂ unit", "note": "[surface] + PMe₃ → [vacancy] + ZnF₂(PMe₃).", "r²SCAN+rVV10": 1.43, "HSE06-D3(BJ)": 1.09, "rev-vdW-DF2": 0.85, "RPBE": 0.01, "ωB97M-V": 1.41}, {"member": "amorphous AlF₃", "note": "[surface] + PMe₃ → [vacancy] + AlF₃(PMe₃). Its own record lists a doubt.", "r²SCAN+rVV10": 2.71, "HSE06-D3(BJ)": 2.26, "rev-vdW-DF2": 2.18, "RPBE": 1.12, "ωB97M-V": 2.67}, {"member": "amorphous AlOF", "note": "[surface] + PMe₃ → [vacancy] + AlF₃(PMe₃). It starts from a rebuilt surface, 0.21 eV below the prepared one in r²SCAN+rVV10, in which the Al atom has 4 F and 2 O as neighbours. An O and an F have also traded sites about 5 Å from that atom, which gives 0.05 eV of that gain. Around the vacancy, 1 of the surface's own O has changed site. That state's energy includes this, on which the methods can differ much. In r²SCAN+rVV10 the vacancy can heal by 0.8 eV. Its own record lists a doubt.", "r²SCAN+rVV10": 3.89, "HSE06-D3(BJ)": 3.57, "rev-vdW-DF2": 3.08, "RPBE": 1.48, "ωB97M-V": 3.88}, {"member": "amorphous Al₂O₃ with 7.2 F per nm²", "note": "[surface] + PMe₃ → [vacancy] + AlF₃(PMe₃). The whole face can rebuild to a lower form. Its own record lists a doubt.", "r²SCAN+rVV10": 1.64, "HSE06-D3(BJ)": 1.54, "rev-vdW-DF2": 1.26, "RPBE": 0.44, "ωB97M-V": 1.63}, {"member": "amorphous GaF₃", "note": "[surface] + PMe₃ → [vacancy] + GaF₃(PMe₃). In r²SCAN+rVV10 the vacancy can heal by 0.1 eV. Its own record lists a doubt.", "r²SCAN+rVV10": 1.26, "HSE06-D3(BJ)": 0.99, "rev-vdW-DF2": 0.81, "RPBE": 0.3, "ωB97M-V": 1.29}, {"member": "amorphous HfF₄", "note": "[surface] + PMe₃ → [vacancy] + HfF₄(PMe₃). Its own record lists a doubt.", "r²SCAN+rVV10": 2.0, "HSE06-D3(BJ)": 1.75, "rev-vdW-DF2": 1.38, "ωB97M-V": 2.12}, {"member": "amorphous HfOF₂", "note": "[surface] + PMe₃ → [vacancy] + HfF₄(PMe₃). It starts from a rebuilt surface, 0.24 eV below the prepared one in r²SCAN+rVV10, in which the Hf atom has moved 2.1 Å and has 6 F and 1 O as neighbours. Its own record lists a doubt.", "r²SCAN+rVV10": 2.2, "HSE06-D3(BJ)": 1.67, "rev-vdW-DF2": 1.4, "ωB97M-V": 2.36}, {"member": "amorphous HfO₂ with 6.7 F per nm²", "note": "[surface] + PMe₃ → [vacancy] + HfF₄(PMe₃). It starts from a rebuilt surface, 0.21 eV below the prepared one in r²SCAN+rVV10, in which the Hf atom has 5 F and 1 O as neighbours. An O and an F beside that atom have traded sites. Around the vacancy, 1 of the surface's own O has changed site. That state's energy includes this, on which the methods can differ much. The whole face can rebuild to a lower form. Its own record lists a doubt.", "r²SCAN+rVV10": 3.54, "HSE06-D3(BJ)": 3.29, "rev-vdW-DF2": 2.78, "RPBE": 1.4, "ωB97M-V": 3.73}, {"member": "amorphous ZrF₄", "note": "[surface] + PMe₃ → [vacancy] + ZrF₄(PMe₃). Its own record lists a doubt.", "r²SCAN+rVV10": 2.06, "HSE06-D3(BJ)": 1.82, "rev-vdW-DF2": 1.6, "ωB97M-V": 2.11}, {"member": "fluorinated bixbyite In₂O₃(111), with 3.4 F per nm²", "note": "[surface] + PMe₃ → [vacancy] + InF₃(PMe₃).", "r²SCAN+rVV10": 4.9, "HSE06-D3(BJ)": 4.45, "rev-vdW-DF2": 3.97, "RPBE": 2.57, "ωB97M-V": 5.04}, {"member": "fluorinated bixbyite Y₂O₃(111), with 3.1 F per nm²", "note": "[surface] + PMe₃ → [vacancy] + YF₃(PMe₃).", "r²SCAN+rVV10": 7.32, "HSE06-D3(BJ)": 7.05, "rev-vdW-DF2": 6.5, "RPBE": 4.88, "ωB97M-V": 7.67}, {"member": "fluorinated monoclinic HfO₂(-111), with 18.3 F per nm²", "note": "[surface] + PMe₃ → [vacancy] + HfF₄(PMe₃). It starts from a rebuilt surface, 1.19 eV below the prepared one in r²SCAN+rVV10, in which the Hf atom has already come out onto the surface, 6.3 Å from its site, and has 6 F as neighbours. An O and an F have also traded sites 8 Å from that atom, which gives 0.2 eV of that gain. The whole face can rebuild to a lower form. Its own record lists a doubt.", "r²SCAN+rVV10": 1.79, "HSE06-D3(BJ)": 1.61, "RPBE": 0.45, "ωB97M-V": 1.93}, {"member": "fluorinated monoclinic ZrO₂(-111), with 18.0 F per nm²", "note": "[surface] + PMe₃ → [vacancy] + ZrF₄(PMe₃). It starts from a rebuilt surface, 0.85 eV below the prepared one in r²SCAN+rVV10, in which the Zr atom has already come out onto the surface, 6.4 Å from its site, and has 6 F as neighbours. An O and an F have also traded sites 8 Å from that atom, which gives 0.2 eV of that gain. The whole face can rebuild to a lower form. Its own record lists a doubt.", "r²SCAN+rVV10": 1.74, "HSE06-D3(BJ)": 1.55, "rev-vdW-DF2": 1.31, "RPBE": 0.37, "ωB97M-V": 1.84}, {"member": "fluorinated rutile SnO₂(110), with 9.3 F per nm²", "note": "[surface] + PMe₃ → [vacancy] + SnF₄(PMe₃). Its own record lists a doubt.", "r²SCAN+rVV10": 4.36, "HSE06-D3(BJ)": 4.23, "rev-vdW-DF2": 3.27, "RPBE": 1.59, "ωB97M-V": 4.57}, {"member": "fluorinated wurtzite ZnO(10-10), with 11.9 F per nm²", "note": "[surface] + PMe₃ → [vacancy] + ZnF₂(PMe₃). Around the vacancy, 1 of the surface's own O has changed site. That state's energy includes this, on which the methods can differ much. The whole face can rebuild to a lower form.", "r²SCAN+rVV10": 1.63, "HSE06-D3(BJ)": 1.53, "rev-vdW-DF2": 1.28, "RPBE": 0.69, "ωB97M-V": 1.69}, {"member": "fluorinated α-Al₂O₃(0001), with 10.2 F per nm²", "note": "[surface] + PMe₃ → [vacancy] + AlF₃(PMe₃). It starts from a rebuilt surface, 0.97 eV below the prepared one in r²SCAN+rVV10, in which the Al atom has moved 5.5 Å and has 3 F and 3 O as neighbours. Its own record lists a doubt.", "r²SCAN+rVV10": 2.78, "HSE06-D3(BJ)": 2.62, "rev-vdW-DF2": 2.38, "RPBE": 1.55, "ωB97M-V": 2.77}, {"member": "fluorinated α-Al₂O₃(0001), with 15.3 F per nm²", "note": "[surface] + PMe₃ → [vacancy] + AlF₃(PMe₃). Its own record lists a doubt.", "r²SCAN+rVV10": 3.18, "HSE06-D3(BJ)": 2.93, "rev-vdW-DF2": 2.5, "RPBE": 1.14, "ωB97M-V": 3.14}, {"member": "fluorinated β-Ga₂O₃(010), with 11.6 F per nm²", "note": "[surface] + PMe₃ → [vacancy] + GaF₃(PMe₃). In r²SCAN+rVV10 the vacancy can heal by 1.2 eV. The whole face can rebuild to a lower form.", "r²SCAN+rVV10": 3.12, "HSE06-D3(BJ)": 2.56, "rev-vdW-DF2": 2.34, "ωB97M-V": 3.21}, {"member": "α-AlF₃(01-12) at its fivefold site", "note": "[surface] + PMe₃ → [vacancy] + AlF₃(PMe₃). In r²SCAN+rVV10 the vacancy can heal by 0.7 eV.", "r²SCAN+rVV10": 4.02, "HSE06-D3(BJ)": 3.56, "rev-vdW-DF2": 3.25, "RPBE": 1.93, "ωB97M-V": 3.93}, {"member": "α-AlF₃(01-12) at its sixfold site", "note": "[surface] + PMe₃ → [vacancy] + AlF₃(PMe₃). In r²SCAN+rVV10 the vacancy can heal by 0.8 eV.", "r²SCAN+rVV10": 4.08, "HSE06-D3(BJ)": 3.63, "rev-vdW-DF2": 3.31, "RPBE": 2.01, "ωB97M-V": 3.99}, {"member": "α-AlF₃(01-12) with one added AlF₃ unit", "note": "[surface] + PMe₃ → [vacancy] + AlF₃(PMe₃).", "r²SCAN+rVV10": 1.83, "HSE06-D3(BJ)": 1.52, "rev-vdW-DF2": 1.35, "RPBE": 0.5, "ωB97M-V": 1.79}, {"member": "α-AlF₃(11-20)", "note": "[surface] + PMe₃ → [vacancy] + AlF₃(PMe₃). In r²SCAN+rVV10 the vacancy can heal by 0.9 eV.", "r²SCAN+rVV10": 2.6, "HSE06-D3(BJ)": 2.24, "rev-vdW-DF2": 2.02, "RPBE": 0.92, "ωB97M-V": 2.53}, {"member": "β-PbF₂(111)", "note": "[surface] + PMe₃ → [vacancy] + PbF₂(PMe₃). The whole face can rebuild to a lower form. Its own record lists a doubt.", "r²SCAN+rVV10": 1.79, "HSE06-D3(BJ)": 2.19, "rev-vdW-DF2": 2.41, "RPBE": 2.34, "ωB97M-V": 1.98}, {"member": "β-ZrF₄(-111)", "note": "[surface] + PMe₃ → [vacancy] + ZrF₄(PMe₃).", "r²SCAN+rVV10": 1.83, "HSE06-D3(BJ)": 1.51, "rev-vdW-DF2": 1.23, "RPBE": 0.01, "ωB97M-V": 1.88}, {"member": "β-ZrF₄(100)", "note": "[surface] + PMe₃ → [vacancy] + ZrF₄(PMe₃).", "r²SCAN+rVV10": 2.53, "HSE06-D3(BJ)": 2.19, "rev-vdW-DF2": 1.77, "RPBE": 0.13, "ωB97M-V": 2.63}, {"member": "β-ZrF₄(100) with one added ZrF₄ unit", "note": "[surface] + PMe₃ → [vacancy] + ZrF₄(PMe₃). It starts from a rebuilt surface, 0.06 eV below the prepared one in r²SCAN+rVV10, in which the Zr atom has 6 F as neighbours. HSE06-D3(BJ), rev-vdW-DF2 and above all RPBE put the prepared surface below the rebuilt one, which shifts their values wherever only one side is rebuilt.", "r²SCAN+rVV10": 1.18, "ωB97M-V": 1.26}]}, {"quantity": "the energy of the whole removal from the bulk crystal, in eV", "methods_and_checks": ["A model of a step in thermal atomic layer etching. Materials and reagents are varied systematically, so this pair needn't be a known or workable etch. Each value is the energy of its equation's right side less the left, so a large positive one is a very unfavourable step. What isn't in square brackets is a gas. Each gas is the one written molecule, though some would condense or form dimers, as those of Al and Ga do strongly. Plane-wave PAW DFT, with no zero-point terms. Learned potentials proposed the structures, r²SCAN+rVV10 converged them, and any other method is a single point on those. RPBE has no dispersion term, so can put a state that dispersion binds, as it does a large adsorbed molecule, far too high. This sort of step hasn't been checked against measurements on surfaces. With two or more ligands on the atom, one search alone can miss a far lower form. "], "members": [{"member": "BaF₂(111)", "note": "[Ba's share of the crystal] + PMe₃ → BaF₂(PMe₃). It doesn't depend on the face.", "r²SCAN+rVV10": 3.4, "HSE06-D3(BJ)": 3.39, "rev-vdW-DF2": 3.11, "RPBE": 2.45, "ωB97M-V": 3.54}, {"member": "CaF₂(111)", "note": "[Ca's share of the crystal] + PMe₃ → CaF₂(PMe₃). It doesn't depend on the face.", "r²SCAN+rVV10": 3.74, "HSE06-D3(BJ)": 3.67, "rev-vdW-DF2": 3.34, "RPBE": 2.57, "ωB97M-V": 3.76}, {"member": "GaF₃(01-12) at its fivefold site", "note": "[Ga's share of the crystal] + PMe₃ → GaF₃(PMe₃). It doesn't depend on the face.", "r²SCAN+rVV10": 1.08, "HSE06-D3(BJ)": 0.74, "rev-vdW-DF2": 0.57, "RPBE": -0.25, "ωB97M-V": 1.06}, {"member": "GaF₃(01-12) with one added GaF₃ unit", "note": "[Ga's share of the crystal] + PMe₃ → GaF₃(PMe₃). It doesn't depend on the face.", "r²SCAN+rVV10": 1.08, "HSE06-D3(BJ)": 0.74, "rev-vdW-DF2": 0.57, "RPBE": -0.25, "ωB97M-V": 1.06}, {"member": "HfF₄(100)", "note": "[Hf's share of the crystal] + PMe₃ → HfF₄(PMe₃). It doesn't depend on the face.", "r²SCAN+rVV10": 1.73, "HSE06-D3(BJ)": 1.41, "rev-vdW-DF2": 1.13, "RPBE": -0.09, "ωB97M-V": 1.84}, {"member": "HfF₄(100) with one added HfF₄ unit", "note": "[Hf's share of the crystal] + PMe₃ → HfF₄(PMe₃). It doesn't depend on the face.", "r²SCAN+rVV10": 1.73, "HSE06-D3(BJ)": 1.41, "rev-vdW-DF2": 1.13, "RPBE": -0.09, "ωB97M-V": 1.84}, {"member": "InF₃(01-12)", "note": "[In's share of the crystal] + PMe₃ → InF₃(PMe₃). It doesn't depend on the face.", "r²SCAN+rVV10": 1.92, "HSE06-D3(BJ)": 1.61, "rev-vdW-DF2": 1.37, "RPBE": 0.64, "ωB97M-V": 1.87}, {"member": "LaF₃(0001)", "note": "[La's share of the crystal] + PMe₃ → LaF₃(PMe₃). It doesn't depend on the face.", "r²SCAN+rVV10": 3.68, "HSE06-D3(BJ)": 3.47, "rev-vdW-DF2": 3.11, "RPBE": 1.76, "ωB97M-V": 3.86}, {"member": "LiF(100)", "note": "[Li's share of the crystal] + PMe₃ → LiF(PMe₃). It doesn't depend on the face.", "r²SCAN+rVV10": 2.34, "HSE06-D3(BJ)": 2.36, "rev-vdW-DF2": 2.06, "RPBE": 1.66, "ωB97M-V": 2.26}, {"member": "MgF₂(110)", "note": "[Mg's share of the crystal] + PMe₃ → MgF₂(PMe₃). It doesn't depend on the face.", "r²SCAN+rVV10": 3.25, "HSE06-D3(BJ)": 3.11, "rev-vdW-DF2": 2.83, "RPBE": 2.2, "ωB97M-V": 3.17}, {"member": "NiF₂(110)", "note": "[Ni's share of the crystal] + PMe₃ → NiF₂(PMe₃). In r²SCAN+rVV10 another spin of NiF₂(PMe₃) lies within 0.3 eV, which the other methods didn't calculate and may prefer. The Ni ion's spin changes, on which methods differ much. It doesn't depend on the face. Its own record lists a doubt.", "r²SCAN+rVV10": 1.91, "HSE06-D3(BJ)": 1.98, "rev-vdW-DF2": 0.64, "RPBE": 0.23, "ωB97M-V": 2.26}, {"member": "ScF₃(100) at its fivefold site", "note": "[Sc's share of the crystal] + PMe₃ → ScF₃(PMe₃). It doesn't depend on the face. Its own record lists a doubt.", "r²SCAN+rVV10": 2.39, "HSE06-D3(BJ)": 2.31, "rev-vdW-DF2": 1.99, "RPBE": 1.41, "ωB97M-V": 2.49}, {"member": "ScF₃(100) at its sixfold site", "note": "[Sc's share of the crystal] + PMe₃ → ScF₃(PMe₃). It doesn't depend on the face. Its own record lists a doubt.", "r²SCAN+rVV10": 2.39, "HSE06-D3(BJ)": 2.31, "rev-vdW-DF2": 1.99, "RPBE": 1.41, "ωB97M-V": 2.49}, {"member": "SnF₄(001)", "note": "[Sn's share of the crystal] + PMe₃ → SnF₄(PMe₃). It doesn't depend on the face.", "r²SCAN+rVV10": 0.54, "HSE06-D3(BJ)": 0.23, "rev-vdW-DF2": 0.04, "ωB97M-V": 0.55}, {"member": "SrF₂(111)", "note": "[Sr's share of the crystal] + PMe₃ → SrF₂(PMe₃). It doesn't depend on the face.", "r²SCAN+rVV10": 3.85, "HSE06-D3(BJ)": 3.79, "rev-vdW-DF2": 3.49, "RPBE": 2.77, "ωB97M-V": 3.89}, {"member": "YF₃(010)", "note": "[Y's share of the crystal] + PMe₃ → YF₃(PMe₃). It doesn't depend on the face.", "r²SCAN+rVV10": 3.56, "HSE06-D3(BJ)": 3.23, "rev-vdW-DF2": 2.95, "RPBE": 1.66, "ωB97M-V": 3.64}, {"member": "ZnF₂(110)", "note": "[Zn's share of the crystal] + PMe₃ → ZnF₂(PMe₃). It doesn't depend on the face.", "r²SCAN+rVV10": 1.72, "HSE06-D3(BJ)": 1.51, "rev-vdW-DF2": 1.23, "RPBE": 0.56, "ωB97M-V": 1.73}, {"member": "ZnF₂(110) with one added ZnF₂ unit", "note": "[Zn's share of the crystal] + PMe₃ → ZnF₂(PMe₃). It doesn't depend on the face.", "r²SCAN+rVV10": 1.72, "HSE06-D3(BJ)": 1.51, "rev-vdW-DF2": 1.23, "RPBE": 0.56, "ωB97M-V": 1.73}, {"member": "α-AlF₃(01-12) at its fivefold site", "note": "[Al's share of the crystal] + PMe₃ → AlF₃(PMe₃). It doesn't depend on the face.", "r²SCAN+rVV10": 1.75, "HSE06-D3(BJ)": 1.47, "rev-vdW-DF2": 1.33, "RPBE": 0.5, "ωB97M-V": 1.72}, {"member": "α-AlF₃(01-12) at its sixfold site", "note": "[Al's share of the crystal] + PMe₃ → AlF₃(PMe₃). It doesn't depend on the face.", "r²SCAN+rVV10": 1.75, "HSE06-D3(BJ)": 1.47, "rev-vdW-DF2": 1.33, "RPBE": 0.5, "ωB97M-V": 1.72}, {"member": "α-AlF₃(01-12) with one added AlF₃ unit", "note": "[Al's share of the crystal] + PMe₃ → AlF₃(PMe₃). It doesn't depend on the face.", "r²SCAN+rVV10": 1.75, "HSE06-D3(BJ)": 1.47, "rev-vdW-DF2": 1.33, "RPBE": 0.5, "ωB97M-V": 1.72}, {"member": "α-AlF₃(11-20)", "note": "[Al's share of the crystal] + PMe₃ → AlF₃(PMe₃). It doesn't depend on the face.", "r²SCAN+rVV10": 1.75, "HSE06-D3(BJ)": 1.47, "rev-vdW-DF2": 1.33, "RPBE": 0.5, "ωB97M-V": 1.72}, {"member": "β-PbF₂(111)", "note": "[Pb's share of the crystal] + PMe₃ → PbF₂(PMe₃). It doesn't depend on the face. Its own record lists a doubt.", "r²SCAN+rVV10": 1.52, "HSE06-D3(BJ)": 1.45, "RPBE": 0.81, "ωB97M-V": 1.61}, {"member": "β-ZrF₄(-111)", "note": "[Zr's share of the crystal] + PMe₃ → ZrF₄(PMe₃). It doesn't depend on the face.", "r²SCAN+rVV10": 1.67, "HSE06-D3(BJ)": 1.38, "rev-vdW-DF2": 1.1, "ωB97M-V": 1.76}, {"member": "β-ZrF₄(100)", "note": "[Zr's share of the crystal] + PMe₃ → ZrF₄(PMe₃). It doesn't depend on the face.", "r²SCAN+rVV10": 1.67, "HSE06-D3(BJ)": 1.38, "rev-vdW-DF2": 1.1, "ωB97M-V": 1.76}, {"member": "β-ZrF₄(100) with one added ZrF₄ unit", "note": "[Zr's share of the crystal] + PMe₃ → ZrF₄(PMe₃). It doesn't depend on the face.", "r²SCAN+rVV10": 1.67, "HSE06-D3(BJ)": 1.38, "rev-vdW-DF2": 1.1, "ωB97M-V": 1.76}]}]}